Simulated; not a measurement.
{"series": "In clusters on monolayer h-BN", "what_changes": "the number of atoms", "about": "These values are gathered from the members' own records, and the series may have further members that aren't given here. A pair of members is compared in the methods that have both. The methods disagree on it if two put it in opposite orders, each by more than any stated margin, and it's otherwise too close to tell if one is within that margin. Signs are counted likewise. A percentage is null where the mean size is within the margin. Agreement between methods doesn't show that they're right.", "quantities": [{"quantity": "binding of the last atom, against a lone adatom, in eV", "methods_and_checks": ["Slab DFT in our DFT code, on the lowest flat and heaped clusters that a search with learned potentials and DFT found. Each semilocal method relaxed those, and any hybrid's or VASP's values are single points. A positive binding is a gain. One that breaks or much stretches a bond of the slab counts as reacted, and is used only where no other was found, or where most clusters react. A cluster is heaped if an atom sits on top of others, or stands over 1.2 Å above one and clearly further from the slab, so an upright one counts. Any other is called flat, and can be tilted, puckered or even three-dimensional. Either may be a saddle. This method missed our own marks against measurements. In r²SCAN+rVV10, dimers' binding on metals had a median error of 47% (0.09 eV; always guessing the measured median gives 34%), too strong in 6 of 14, with the right sign in 10 of 11 changes over 0.1 eV. Lone atoms' binding, nearly all on metals, had a median error of 26% (0.53 eV; always guessing the measured median gives 15%), too strong in 21 of 26, with the right sign in 48 of 62 changes over 0.1 eV. Whether the flat cluster of six is the lower gave the observed wetting in 50 of 59 pairs, and wrongly said 'wets' in 9 and 'does not wet' in 0, while guessing that metals alone are wetted gets 50. No nitride, silica or passivated face was among these. The search can miss a form's lowest cluster, and the slab, its mesh or a sheet's cell can be too small. A search of twice the effort from another seed, on 25 random pairs whose surface mostly stays intact, ended over 0.1 eV lower for 8 of 129 structures and as much higher for 1 (by at most 1.2 eV, or 11% of that one's binding against free atoms). It found 6 forms that the first hadn't, and missed 3. With a denser mesh (and a metal one layer thicker) or a wider sheet, the binding per atom of 12 clusters of four against free atoms moved by at most 0.09 eV (2%). Heaped less flat moved by at most 0.11 eV (10% of its mean size), but for one case whose new search missed the lowest heap, by 2.0 eV."], "members": [{"member": "2 atoms", "r²SCAN+rVV10": 1.35, "PBEsol": 1.39, "rev-vdW-DF2": 1.25, "HSE06+D3(BJ)": 1.28}, {"member": "3 atoms", "r²SCAN+rVV10": 1.33, "PBEsol": 1.47, "rev-vdW-DF2": 1.27}, {"member": "4 atoms", "r²SCAN+rVV10": 1.9, "PBEsol": 2.05, "rev-vdW-DF2": 1.81}, {"member": "5 atoms", "r²SCAN+rVV10": 1.59, "PBEsol": 1.83, "rev-vdW-DF2": 1.52}, {"member": "6 atoms", "r²SCAN+rVV10": 2.23, "PBEsol": 2.52, "rev-vdW-DF2": 2.09}], "agreement": {"margin": 0.05, "all methods": {"on_each_member's_sign": {"agree": 5, "disagree": 0}, "on_each_pair's_order": {"agree": 9, "disagree": 0, "too_close_to_tell": 1}}, "PBEsol against r²SCAN+rVV10": {"on_each_member's_sign": {"agree": 5, "disagree": 0}, "on_each_pair's_order": {"agree": 9, "disagree": 0, "too_close_to_tell": 1}, "mean_difference": 0.172, "mean_absolute_difference_as_percent_of_the_mean_size": 10.2, "mean_absolute_difference_in_changes_between_members_as_percent_of_their_mean_size": 25.5}, "rev-vdW-DF2 against r²SCAN+rVV10": {"on_each_member's_sign": {"agree": 5, "disagree": 0}, "on_each_pair's_order": {"agree": 9, "disagree": 0, "too_close_to_tell": 1}, "mean_difference": -0.092, "mean_absolute_difference_as_percent_of_the_mean_size": 5.5, "mean_absolute_difference_in_changes_between_members_as_percent_of_their_mean_size": 8.1}}}, {"quantity": "heaped less flat, for the whole cluster (positive if flat is lower), in eV", "methods_and_checks": ["Slab DFT in our DFT code, on the lowest flat and heaped clusters that a search with learned potentials and DFT found. Each semilocal method relaxed those, and any hybrid's or VASP's values are single points. A positive binding is a gain. One that breaks or much stretches a bond of the slab counts as reacted, and is used only where no other was found, or where most clusters react. A cluster is heaped if an atom sits on top of others, or stands over 1.2 Å above one and clearly further from the slab, so an upright one counts. Any other is called flat, and can be tilted, puckered or even three-dimensional. Either may be a saddle. This method missed our own marks against measurements. In r²SCAN+rVV10, dimers' binding on metals had a median error of 47% (0.09 eV; always guessing the measured median gives 34%), too strong in 6 of 14, with the right sign in 10 of 11 changes over 0.1 eV. Lone atoms' binding, nearly all on metals, had a median error of 26% (0.53 eV; always guessing the measured median gives 15%), too strong in 21 of 26, with the right sign in 48 of 62 changes over 0.1 eV. Whether the flat cluster of six is the lower gave the observed wetting in 50 of 59 pairs, and wrongly said 'wets' in 9 and 'does not wet' in 0, while guessing that metals alone are wetted gets 50. No nitride, silica or passivated face was among these. The search can miss a form's lowest cluster, and the slab, its mesh or a sheet's cell can be too small. A search of twice the effort from another seed, on 25 random pairs whose surface mostly stays intact, ended over 0.1 eV lower for 8 of 129 structures and as much higher for 1 (by at most 1.2 eV, or 11% of that one's binding against free atoms). It found 6 forms that the first hadn't, and missed 3. With a denser mesh (and a metal one layer thicker) or a wider sheet, the binding per atom of 12 clusters of four against free atoms moved by at most 0.09 eV (2%). Heaped less flat moved by at most 0.11 eV (10% of its mean size), but for one case whose new search missed the lowest heap, by 2.0 eV."], "members": [{"member": "3 atoms", "r²SCAN+rVV10": 0.12, "PBEsol": 0.03, "rev-vdW-DF2": 0.12}, {"member": "4 atoms", "r²SCAN+rVV10": 0.48, "PBEsol": 0.41, "rev-vdW-DF2": 0.43, "HSE06+D3(BJ)": 0.51}, {"member": "5 atoms", "r²SCAN+rVV10": 0.0, "PBEsol": -0.01, "rev-vdW-DF2": 0.03}, {"member": "6 atoms", "r²SCAN+rVV10": -0.29, "PBEsol": -0.37, "rev-vdW-DF2": -0.14, "HSE06+D3(BJ)": -0.09}], "agreement": {"margin": 0.05, "all methods": {"on_each_member's_sign": {"agree": 2, "disagree": 0, "too_close_to_tell": 2}, "on_each_pair's_order": {"agree": 5, "disagree": 0, "too_close_to_tell": 1}}, "PBEsol against r²SCAN+rVV10": {"on_each_member's_sign": {"agree": 2, "disagree": 0, "too_close_to_tell": 2}, "on_each_pair's_order": {"agree": 5, "disagree": 0, "too_close_to_tell": 1}, "mean_difference": -0.0625, "mean_absolute_difference_as_percent_of_the_mean_size": 28.1, "mean_absolute_difference_in_changes_between_members_as_percent_of_their_mean_size": 10.3}, "rev-vdW-DF2 against r²SCAN+rVV10": {"on_each_member's_sign": {"agree": 3, "disagree": 0, "too_close_to_tell": 1}, "on_each_pair's_order": {"agree": 6, "disagree": 0}, "mean_difference": 0.0325, "mean_absolute_difference_as_percent_of_the_mean_size": 25.8, "mean_absolute_difference_in_changes_between_members_as_percent_of_their_mean_size": 25.9}, "HSE06+D3(BJ) against r²SCAN+rVV10": {"on_each_member's_sign": {"agree": 2, "disagree": 0}, "on_each_pair's_order": {"agree": 1, "disagree": 0}, "mean_difference": 0.115, "mean_absolute_difference_as_percent_of_the_mean_size": 29.9, "mean_absolute_difference_in_changes_between_members_as_percent_of_their_mean_size": 22.1}}}]}